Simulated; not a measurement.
{"formula": "Ag4P3Se4", "space_group": "P-1", "property": "elastic stiffness", "method": {"name": "r²SCAN, from the stresses under strains of about 1% with the atoms relaxed, at 0 K", "program": "dft", "known_error": "In our tests of r²SCAN on semiconductors and insulators without moments, the bulk modulus was typically 6% from the measured one (167 crystals), and the shear modulus 4%, mostly too high (57)."}, "notes": ["The constants are the independent ones, in Voigt's notation, with x along a and y in the plane of a and b.", "The first three moduli are a polycrystal's, as Hill's means of Reuss's and Voigt's bounds, and they give the sound speeds and the Debye temperature. The hydrostatic bulk modulus is a single crystal's, in the limit of zero pressure. The minimum conductivity is Cahill's estimate of what vibrations alone would carry in the same solid fully disordered, at high temperature, and isn't the crystal's.", "An elastically stable crystal can still have unstable vibrations.", "The remaining notes are on the crystal's structure and ground state.", "r²SCAN puts Cu's and Ag's filled d levels too high, so such a compound's gap is typically 0.6 to 1.1 eV too narrow, and can close."], "values": {"bulk_modulus_GPa": 30.3, "shear_modulus_GPa": 14.5, "young_modulus_GPa": 37.6, "poisson_ratio": 0.29, "elastically_stable": true, "elastic_constants_GPa": {"C11": 56.6, "C12": 14.6, "C13": 17.9, "C22": 48.7, "C23": 26.3, "C33": 59.8, "C44": 18.4, "C55": 14.0, "C66": 10.0, "C14": 1.5, "C15": -2.8, "C16": 0.0, "C24": -3.6, "C25": -3.1, "C26": 2.8, "C34": -6.4, "C35": -8.0, "C36": -0.6, "C45": -1.2, "C46": -2.0, "C56": 0.6}, "density_g_per_cm3": 5.4, "hydrostatic_bulk_modulus_GPa": 29.2, "bulk_modulus_bounds_GPa": [29.2, 31.4], "shear_modulus_bounds_GPa": [13.5, 15.6], "universal_anisotropy_index": 0.83, "bulk_over_shear_modulus": 2.08, "young_moduli_along_x_y_z_GPa": [49.3, 35.3, 38.9], "linear_compressibilities_along_x_y_z_per_TPa": [11.7, 13.2, 9.48], "longitudinal_sound_speed_km_per_s": 3.03, "transverse_sound_speed_km_per_s": 1.64, "mean_sound_speed_km_per_s": 1.83, "debye_temperature_K": 190, "minimum_lattice_thermal_conductivity_W_per_m_K": 0.43}, "structure": {"cell": {"a": 6.623, "b": 7.44, "c": 11.425, "alpha": 74.45, "beta": 75.94, "gamma": 76.26}, "sites": [["Ag", "2i", 0.0812, 0.3862, 0.2249], ["Ag", "2i", 0.2803, 0.7485, 0.7963], ["Ag", "2i", 0.3528, 0.4261, 0.3858], ["Ag", "2i", 0.3617, 0.0083, 0.227], ["P", "2i", 0.1612, 0.9345, 0.4549], ["P", "2i", 0.346, 0.1028, 0.5108], ["P", "2i", 0.4274, 0.468, 0.9301], ["Se", "2i", 0.2073, 0.6371, 0.5733], ["Se", "2i", 0.2306, 0.2453, 0.0305], ["Se", "2i", 0.2518, 0.1031, 0.7121], ["Se", "2i", 0.2825, 0.6789, 0.1827]], "relaxed_in": "r²SCAN", "starting_structure": "a guess, made by putting other elements into another crystal's structure, and relaxing or resizing it with learned potentials"}, "ground_state": {"method": "r²SCAN", "program": "dft", "energy_above_hull_meV_per_atom": 0, "magnetic_order": "none"}, "run_times": {"this_property": ["r²SCAN relaxation in a fixed cell for the elastic constants, 13 runs (22 atoms, 40 k-points): from 25 s (4 steps) to 49 s (6 steps) on 16 vCPUs, summing to 8.3 min."]}}